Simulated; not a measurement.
{"formula": "AuAlCr4S8", "space_group": "F-43m", "property": "Bader charges", "method": {"name": "r²SCAN, with Bader's analysis of the density", "program": "our DFT code", "known_error": "In our tests on over 100 crystals, our DFT code's and VASP's mean charges of an element differed by 0.01 e in the median, and by about 0.3 e at most, in perchlorates, where our DFT code's match a calculation with all the electrons."}, "notes": ["Sites are numbered by element in the order of the structure's list, and are given only where an element's atoms differ by 0.05 e or more.", "A Bader charge is not an oxidation state: in a salt it's usually smaller, and in an alloy it also counts how the atoms share the space.", "Our own script averages the atoms' charges, and gives any maximum of the density on a bond between two like atoms of a non-metal or metalloid to those atoms.", "The values leave out spin–orbit coupling.", "The remaining notes are on the crystal's structure and ground state.", "r²SCAN can choose the wrong magnetic order, or give one to a crystal that really has none."], "caution": "The crystal's structure or ground state is in some doubt; see the notes after the results.", "structure": {"cell": {"a": 10.063}, "sites": [["Au", "4a", 0, 0, 0], ["Al", "4c", 0.25, 0.25, 0.25], ["Cr", "16e", 0.6276, 0.6276, 0.6276], ["S", "16e", 0.3817, 0.3817, 0.3817], ["S", "16e", 0.8614, 0.8614, 0.8614]], "relaxed_in": "r²SCAN", "starting_structure": "a guess, made by putting other elements into another crystal's structure, and relaxing or resizing it with learned potentials"}, "values": {"mean_charges_e": {"Au": 0.24, "Al": 2.33, "Cr": 1.4, "S": -1.02}, "charges_of_unlike_sites_e": {"S1": -1.24, "S2": -0.8}, "mean_basin_volumes_Å3": {"Au": 23.4, "Al": 5.7, "Cr": 9.8, "S": 23.3}}, "ground_state": {"method": "r²SCAN", "program": "our DFT code", "energy_above_hull_meV_per_atom": 12, "magnetic_order": "antiferromagnetic"}, "notes_on_the_results": {"notes": ["The remaining notes are on the crystal's structure and ground state.", "In its magnetic order, a distortion strains the crystal by up to 0.3%, which is averaged out in the structure that is given.", "Without a U, the gap in r²SCAN of a compound with moments on an open d shell can be several times too narrow."]}, "run_times": {"this_property": ["Our DFT code, r²SCAN single point with Bader charges (28 atoms, 108 k-points, spin-polarised): 63 s on 16 vCPUs (AMD EPYC)."]}}